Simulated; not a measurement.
{"series": "Adsorption of ammonia and the primary amines, RNH2, on bare monoclinic WO₃(001)", "what_changes": "the group R", "about": "These values are gathered from the members' own records, and the series may have further members that aren't given here. A pair of members is compared in the methods that have both. The methods disagree on it if two put it in opposite orders, each by more than any stated margin, and it's otherwise too close to tell if one is within that margin. Signs are counted likewise. A percentage is null where the mean size is within the margin. Agreement between methods doesn't show that they're right.", "quantities": [{"quantity": "adsorption energy, in eV", "methods_and_checks": ["Plane-wave PAW DFT, with one adsorbate in a periodic slab's cell. A learned potential proposed the poses, r²SCAN+rVV10 relaxed the best, and the other functionals took its lowest structure, which they relaxed again on metals and left as it was elsewhere, so another form may be lower in them. Each value is for the lowest structure found in which the adsorbate stays whole, counted from the clean slab and the free adsorbate, and is negative for binding. A member that reacted in every start, or in effect in its lowest structure, is missing. Reactions weren't searched for and no barrier was calculated, so a member with no remark on a lower product may be only metastable too. Members can also differ in their cell, as each one's coverage shows, and unlike surfaces in their slab's thickness and in how fully they're ended."], "members": [{"member": "NH3", "note": "0.9 per nm²; N bonded to the surface's W at 2.33 Å, hydrogen-bonded", "r²SCAN+rVV10": -1.58, "rev-vdW-DF2": -1.42, "RPBE-D3": -1.2, "HSE06-D3": -1.4, "ωB97M-V": -1.53}, {"member": "BuNH2", "note": "0.9 per nm²; N bonded to the surface's W at 2.34 Å, hydrogen-bonded", "r²SCAN+rVV10": -1.88, "rev-vdW-DF2": -1.64, "RPBE-D3": -1.53, "HSE06-D3": -1.73, "ωB97M-V": -1.9}, {"member": "aniline", "note": "0.9 per nm²; N bonded to the surface's W at 2.38 Å, hydrogen-bonded", "r²SCAN+rVV10": -1.57, "rev-vdW-DF2": -1.35, "RPBE-D3": -1.27, "HSE06-D3": -1.5, "ωB97M-V": -1.62}], "agreement": {"margin": 0.05, "all methods": {"on_each_member's_sign": {"agree": 3, "disagree": 0}, "on_each_pair's_order": {"agree": 2, "disagree": 1}}, "rev-vdW-DF2 against r²SCAN+rVV10": {"on_each_member's_sign": {"agree": 3, "disagree": 0}, "on_each_pair's_order": {"agree": 2, "disagree": 0, "too_close_to_tell": 1}, "mean_difference": 0.207, "mean_absolute_difference_as_percent_of_the_mean_size": 12.3, "mean_absolute_difference_in_changes_between_members_as_percent_of_their_mean_size": 25.8}, "RPBE-D3 against r²SCAN+rVV10": {"on_each_member's_sign": {"agree": 3, "disagree": 0}, "on_each_pair's_order": {"agree": 2, "disagree": 0, "too_close_to_tell": 1}, "mean_difference": 0.343, "mean_absolute_difference_as_percent_of_the_mean_size": 20.5, "mean_absolute_difference_in_changes_between_members_as_percent_of_their_mean_size": 25.8}, "HSE06-D3 against r²SCAN+rVV10": {"on_each_member's_sign": {"agree": 3, "disagree": 0}, "on_each_pair's_order": {"agree": 2, "disagree": 0, "too_close_to_tell": 1}, "mean_difference": 0.133, "mean_absolute_difference_as_percent_of_the_mean_size": 8.0, "mean_absolute_difference_in_changes_between_members_as_percent_of_their_mean_size": 35.5}, "ωB97M-V against r²SCAN+rVV10": {"on_each_member's_sign": {"agree": 3, "disagree": 0}, "on_each_pair's_order": {"agree": 2, "disagree": 0, "too_close_to_tell": 1}, "mean_difference": -0.00667, "mean_absolute_difference_as_percent_of_the_mean_size": 2.4, "mean_absolute_difference_in_changes_between_members_as_percent_of_their_mean_size": 32.3}}}]}